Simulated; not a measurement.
{"property": "nucleation of a metal on a surface: a small cluster, flat against heaped", "metal": "Ti", "atoms": 2, "substrate": "bare WC(0001), ending in W", "series": ["Ti clusters on bare WC(0001), ending in W, by the number of atoms", "Clusters of 2 atoms on bare WC(0001), ending in W, by the metal", "Clusters of 2 Ti atoms, by the substrate"], "slab": "The slab was cut from the bulk crystal, with 7 atomic layers, and W outermost on both sides. The lowest 3 are held at the bulk's places. Its cell has 84 atoms.", "method": "Plane-wave PAW DFT, with a dipole correction, a 3×3 k-mesh and 0.15 eV of Gaussian smearing, from which the energies are extrapolated to none. r²SCAN+rVV10 (cutoff 450 eV) chose the structures. RPBE (420 eV) and PBEsol (420 eV) relaxed those again wherever they give a value, with no wider search. All are on r²SCAN+rVV10's lattice. In the DFT code each final energy had a search for lower electronic states with collinear spins, which doesn't try every magnetic order. There is no spin–orbit, zero-point or thermal term, and no vibrations were calculated. The free atom is in each method's lowest state, which needn't be the real atom's.", "search": "The learned potentials PET-MAD-S v1.6.0 and PET-OMat-S v1.0.0 (with D3) and a third one relaxed 350 random, grown and altered starts, and any that split or came within 4.3 Å of its periodic image was dropped. r²SCAN+rVV10 at 450 eV on a 2×2 k-mesh shifted off Γ began to relax 9 of their low structures, and went on with 4, of which 1 had the full settings. A potential also chose some of the relaxations' steps, but every structure here ends on DFT's own forces (at most 0.06 eV/Å, or 0.08 in the other relaxed methods).", "definitions": "A cluster is heaped if an atom sits on top of others, or stands over 1.2 Å above one and clearly further from the slab, so an upright one counts. Any other is called flat, and can be tilted, puckered or even three-dimensional. Either may be a saddle. One under which a bond of the slab has parted counts apart, as reacted. Reactions, alloying and defects weren't searched for. But for their difference, the energies are of the lower of flat and heaped, and a positive binding is a gain.", "known_errors": "This method missed our own marks against measurements. In r²SCAN+rVV10, dimers' binding on metals had a median error of 47% (0.09 eV; always guessing the measured median gives 34%), too strong in 6 of 14, with the right sign in 10 of 11 changes over 0.1 eV. Lone atoms' binding, nearly all on metals, had a median error of 26% (0.53 eV; always guessing the measured median gives 15%), too strong in 21 of 26, with the right sign in 48 of 62 changes over 0.1 eV. Whether the flat cluster of six is the lower gave the observed wetting in 50 of 59 pairs, and wrongly said 'wets' in 9 and 'does not wet' in 0, while guessing that metals alone are wetted gets 50. No nitride, silica or passivated face was among these. A search of twice the effort from another seed, on 25 random pairs of this sort, ended over 0.1 eV lower for 8 of 129 structures and as much higher for 1 (by at most 1.2 eV, or 11% of that one's binding against free atoms). It found 6 forms that the first hadn't, and missed 3. With a denser mesh (and a metal one layer thicker) or a wider sheet, the binding per atom of 12 clusters of four against free atoms moved by at most 0.09 eV (2%). Heaped less flat moved by at most 0.11 eV (10% of its mean size), but for one case whose new search missed the lowest heap, by 2.0 eV.", "energies_eV": {"binding per atom, against lone adatoms": {"r²SCAN+rVV10": -0.01, "RPBE": 0.08, "PBEsol": 0.1}, "binding of the last atom, against a lone adatom": {"r²SCAN+rVV10": -0.01, "RPBE": 0.17, "PBEsol": 0.2}, "energy per atom over the bulk metal": {"r²SCAN+rVV10": 0.19, "RPBE": 0.45, "PBEsol": 0.55}, "binding per atom, against free atoms": {"r²SCAN+rVV10": 4.68, "RPBE": 4.36, "PBEsol": 5.27}}, "agreement_on_the_sign": {"binding per atom, against lone adatoms": "too close to tell, as a value is within 0.04 eV of zero"}, "forms_not_found": {"heaped": "Of the heaped structures that r²SCAN+rVV10 followed, 1 became flat."}, "structures_in_r²SCAN+rVV10": {"surface_cell_ang": [[10.07, 0.0], [-5.04, 8.72]], "flat": {"shape": "a line", "raised_atoms": 0, "distances_between_neighbours_ang": [3.11], "each_atom's_nearest_in_the_slab_ang": ["W 2.60, W 2.74, W 2.74", "W 2.57, W 2.76, W 2.76"], "heights_over_the_clean_slab's_highest_atom_but_H_ang": [2.11, 2.1], "largest_move_of_a_slab_atom_but_H_ang": 0.04, "bader_charge_e": 1.41, "atoms'_Hirshfeld_moments_muB": [1.5, 1.6], "moment_of_the_cell_muB": 3.9, "work_function_eV": 3.23, "binding_within_the_cluster_lifted_off_and_frozen_eV": 1.12, "binding_of_that_frozen_cluster_to_the_slab_eV": 8.25, "distance_to_its_periodic_image_ang": 7.0, "atoms_from_its_middle_ang": ["Ti 1.55 0.00 0.00", "Ti -1.55 0.00 0.00"], "nearest_slab_atoms_ang": ["W -0.01 0.00 -2.06", "W 2.52 -1.47 -2.10", "W 2.52 1.47 -2.10", "W -2.57 -1.47 -2.10", "W -2.57 1.47 -2.10"]}}, "lone_adatom": {"binding_against_the_free_atom_eV": {"r²SCAN+rVV10": 4.69, "RPBE": 4.28, "PBEsol": 5.17}, "in_r²SCAN+rVV10": {"each_atom's_nearest_in_the_slab_ang": ["W 2.67, W 2.67, W 2.67"], "heights_over_the_clean_slab's_highest_atom_but_H_ang": [2.05], "largest_move_of_a_slab_atom_but_H_ang": 0.03, "bader_charge_e": 0.73, "atoms'_Hirshfeld_moments_muB": [1.6], "moment_of_the_cell_muB": 2.0, "work_function_eV": 3.61}}, "free_atom's_unpaired_electrons": {"r²SCAN+rVV10": 4.0, "RPBE": 3.7, "PBEsol": 4.0}, "bulk_metal_cohesive_energy_eV": {"r²SCAN+rVV10": 4.87, "RPBE": 4.81, "PBEsol": 5.82}, "clean_slab_in_r²SCAN+rVV10": {"work_function_eV": 5.18}, "run_times": ["relaxations with a learned potential, and not DFT, 5 runs (85 to 86 atoms): 1 to 12 s each on one shared H100.", "search for a cluster's structures on the learned potential PET-MAD-S v1.6.0, 2 runs (85 to 86 atoms): 180 to 388 s each on 8 vCPUs (AMD EPYC).", "search for a cluster's structures on the learned potential PET-OMat-S v1.0.0, 2 runs (85 to 86 atoms): 105 to 380 s each on 8 vCPUs (AMD EPYC, Intel Xeon).", "r²SCAN+rVV10 points of a first look at a cluster, in the DFT code, 6 runs (85 to 86 atoms): 136 to 663 s each on 8 vCPUs (AMD EPYC 9755, Intel Xeon).", "r²SCAN+rVV10 points of a first look at a cluster (first steps chosen on PET-MAD-S v1.6.0, corrected to them), in the DFT code, 4 runs (85 to 86 atoms): 248 to 692 s each on 8 vCPUs (AMD EPYC 9755, Intel Xeon).", "r²SCAN+rVV10 points of a first look at a cluster (first steps chosen on PET-OMat-S v1.0.0, corrected to them), in the DFT code, 5 runs (85 to 86 atoms): 221 to 968 s each on 8 vCPUs (AMD EPYC 9755, Intel Xeon).", "r²SCAN+rVV10 points that relax a cluster (first steps chosen on PET-OMat-S v1.0.0, corrected to them), in the DFT code (86 atoms): 2,199 s on 8 vCPUs (AMD EPYC).", "r²SCAN+rVV10 points that relax a cluster, with the search for lower states (first steps chosen on PET-OMat-S v1.0.0, corrected to them), in the DFT code, 2 runs (85 to 86 atoms): 571 to 869 s each on 16 vCPUs (AMD EPYC 9755, Intel Xeon).", "RPBE points that relax a cluster, with the search for lower states (first steps chosen on PET-OMat-S v1.0.0, corrected to them), in the DFT code (86 atoms): 374 s on 16 vCPUs (Intel Xeon 6975P-C).", "PBEsol points that relax a cluster, with the search for lower states (first steps chosen on PET-OMat-S v1.0.0, corrected to them), in the DFT code (86 atoms): 474 s on 16 vCPUs (Intel Xeon).", "r²SCAN+rVV10 single points of a cluster lifted off its slab, with the search for lower states, in the DFT code (2 atoms): 149 s on 8 vCPUs (AMD EPYC 9755).", "r²SCAN+rVV10 relaxation of a clean slab (84 atoms): 321 s on 16 vCPUs (AMD EPYC).", "test of whether clusters break a slab's bonds, on the learned potential PET-MAD-S v1.6.0 (88 atoms): 100 s on 4 vCPUs (Intel Xeon).", "test of whether clusters break a slab's bonds, on the learned potential PET-OMat-S v1.0.0 (88 atoms): 72 s on 4 vCPUs (Intel Xeon).", "drawing of a cluster's random starts, 8 runs (85 to 88 atoms): 3 to 4 s each on 4 vCPUs (Intel Xeon).", "r²SCAN+rVV10 points that relax a cluster (first steps chosen on PET-MAD-S v1.6.0, corrected to them), in the DFT code (85 atoms): 255 s on 8 vCPUs (Intel Xeon).", "r²SCAN+rVV10 points that relax a cluster, with the search for lower states (first steps chosen on PET-MAD-S v1.6.0, corrected to them), in the DFT code (85 atoms): 463 s on 16 vCPUs (Intel Xeon 6975P-C).", "RPBE relaxation of a clean slab, 2 runs (84 atoms): 19 to 276 s each on 16 vCPUs (AMD EPYC).", "RPBE points that relax a cluster, with the search for lower states (first steps chosen on PET-MAD-S v1.6.0, corrected to them), in the DFT code (85 atoms): 245 s on 16 vCPUs (Intel Xeon).", "PBEsol relaxation of a clean slab, 2 runs (84 atoms): 14 to 209 s each on 16 vCPUs (AMD EPYC).", "PBEsol points that relax a cluster, with the search for lower states (first steps chosen on PET-MAD-S v1.6.0, corrected to them), in the DFT code (85 atoms): 292 s on 16 vCPUs (AMD EPYC).", "r²SCAN+rVV10 single point of a clean slab, with the search for lower states, in the DFT code (84 atoms): 375 s on 16 vCPUs (AMD EPYC).", "r²SCAN+rVV10 states of a free atom in the DFT code (1 atoms): 146 s on 8 vCPUs (AMD EPYC).", "r²SCAN+rVV10 relaxation of a bulk metal in the DFT code (2 atoms): 12 s on 8 vCPUs (AMD EPYC).", "RPBE single point of a clean slab, with the search for lower states, in the DFT code (84 atoms): 190 s on 16 vCPUs (AMD EPYC).", "RPBE states of a free atom in the DFT code (1 atoms): 65 s on 8 vCPUs (AMD EPYC).", "RPBE relaxation of a bulk metal in the DFT code (2 atoms): 9 s on 8 vCPUs (AMD EPYC).", "PBEsol single point of a clean slab, with the search for lower states, in the DFT code (84 atoms): 194 s on 16 vCPUs (AMD EPYC).", "PBEsol states of a free atom in the DFT code (1 atoms): 24 s on 8 vCPUs (AMD EPYC).", "PBEsol relaxation of a bulk metal in the DFT code (2 atoms): 9 s on 8 vCPUs (AMD EPYC)."]}